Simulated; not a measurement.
{"series": "Thermal ALD from Ir(MeCp)(cod) and N2H4", "what_changes": "the film or its face", "about": "These values are gathered from the members' own records, and the series may have further members that aren't given here. A pair of members is compared in the methods that have both. The methods disagree on it if two put it in opposite orders, each by more than any stated margin, and it's otherwise too close to tell if one is within that margin. Signs are counted likewise. A percentage is null where the mean size is within the margin. Agreement between methods doesn't show that they're right.", "quantities": [{"quantity": "the lowest temperature at which the film grows, limited or not, in K", "methods_and_checks": ["Our own mean-field simulations of thermal ALD on one face of the film, every 25 °C from 50 to 650 °C, with rate constants from plane-wave DFT: rev-vdW-DF2's structures and vibrations, and each functional's single points. Doses are 10 Pa of the precursor for 2 s and 100 Pa of each co-reactant for 10 s. optB88-vdW is close kin to rev-vdW-DF2, and RPBE has no dispersion, which can give a molecule a false barrier to landing. The model has only the film's own surface and buries free carbon only where a quantity says so, so it can miss the decomposition that ends a real window. It assumes that by-products never return, so that an uphill cycle can run, that a dose of Si or B limits itself, and that just one layer of a compound film can react in a cycle, and mixes freely. It also assumes that H and a co-reactant's own species don't crowd the precursor's, though in DFT's layers they do. Many windows rest on that, so a note gives rev-vdW-DF2's value with shared crowding where it differs. Each cycle has its own list of steps, whose choice can change a carbon-bearing precursor's growth hundreds of times, and decide whether there is any. A full layer can jam, since a step's products need their whole size in it, which can give a false lack of growth. Growth can be very sensitive to those sizes: making one residue 7% smaller cut one cycle's a hundredfold, and giving fragments that differ only in H their own sizes, in place of one, moved some onsets by over 200 K, in several functionals alike. Growth counts as the film's where it's near its composition, the precursor doesn't go on depositing with its residues, and no one foreign solid stays favoured, with over one atom a nm² of its foreign elements on the face, through all the doses (in unlimited growth, the precursor's) of the last cycle, or of most of the last ones where they swing. One usually is after some dose, so a real film may be impure. Growth doesn't count as self-limited where a longer dose of the precursor, or of a co-reactant with Al or Zn, was found to raise the deposit steeply, to several layers. All four functionals put every checked deposition from a halide, a carbonyl or RuO4 too far uphill, by about half of its enthalpy's mean size, so a lack of growth, or etching, may be false even where they agree. This model missed our pass mark against published processes (70% of each outcome right, and temperatures within 50 K, better than guessing their median and 75% in order). So did an earlier version, whose cases guided its changes. It ran at its own doses, on flat faces, and is fitted to no case, but wasn't built blind to any. Growth counted, self-limited or not, at any temperature that the paper tried, unless one foreign solid stayed favoured. The figures are rev-vdW-DF2's. Its new cases are too few for a pass. Of 6 processes that grew the metal, it grew it in 3, but all of those are just old cases with one more dose. In 6 that grew an oxide or a nitride, it grew no metal, but nothing else either. For 7 precursors, its temperatures of decomposition were a mean 219 K from the published ones (42% of the absolute temperature; +162 K with its sign), or 120 K (23%; +40 K) if their carbon can become graphite, against 85 K for guessing their median. Many of the published ones are only upper bounds, and one is disputed. On the old cases, which are no test of the changes, it grew the metal in 19 of the 24 that did (RPBE in 4, and rev-vdW-DF2 in 2 if every adsorbate crowds every other), and wrongly in 3 of the 11 that didn't. It was off by 78 K (16%; +58 K) in 18 lowest reported temperatures of growth, against 47 K for guessing, and by 267 K (50%; +255 K) in 8 of decomposition, or 126 K (24%; +37 K) with graphite, against 86 K. Temperatures outside 50 to 650 °C count as those ends, and without graphite 9 of the 15 precursors didn't decompose below 650 °C. Most of the processes that grew the metal burn the ligands of Ru, Rh or Ir, and none confirms the model's growth from a chloride, or of a silicide or an aluminide. The model also missed our pass mark on published processes for Co, Cu, Ni, Pt, W and four nitrides, with no silicide or aluminide among them. They were listed beforehand, but the model was then changed after runs on closely related cycles, and a few weren't calculated. In rev-vdW-DF2 it grew the metal in 13 of 15 that did (7 if every adsorbate crowds every other, and 4 in RPBE), though two of those were only a Cu precursor's own decomposition. The count stayed at 13 until more of nitrogen's steps were added, which made it 14, but that came after these results had been seen, so the gain is no test. It grew the metal in just 2 of 12 more that had been set aside as poorer tests. It grew a conducting nitride in 2 of 10 that did, and only from 450 °C. Of 28 that gave an oxide, another nitride or nothing, it wrongly grew the conductor in 11 (4 with that crowding), and nothing in 14. With O₂ or O₃ as the only co-reactant, all 12 processes of Co, Cu, Ni and W really gave oxides, but it gave the metal in 7. It was off by a mean 122 K (23% of the absolute temperature; +89 K with its sign) in 11 lowest reported temperatures of growth, most of all on the nitrides, against 79 K for guessing their median. In 11 temperatures of decomposition, many only bounds and none on Cu or Ni, it was off by 264 K (51%; +264 K), or 135 K (26%; +84 K) with graphite, against 66 K. Those figures count as 650 °C the 2 that didn't grow below that, and the 7 that didn't decompose (1 with graphite)."], "members": [{"member": "Ir(100)", "note": "None up to 923 K in RPBE. With shared crowding, 698 K. At 375 °C rev-vdW-DF2 favours solid C after Ir(MeCp)(cod), by 0.94 eV an atom. The model keeps such atoms on top, for another dose to remove, so a real film may be less pure, or that solid. The precursor's carbon has no sink in the model's main runs, so any that stays shuts the face, and limits the growth by assumption. A lack of deposition by the precursor alone, or a window's upper end, is therefore no sign that it's stable. In the other limit, if its carbon can also become graphite with no barrier, which may be too easy, the precursor alone first goes on depositing at 325 °C in rev-vdW-DF2. Only bare C atoms and chains become graphite, so any other fragments can jam the face, and delay that by over 100 K. At 325 °C in optB88-vdW the cycles don't settle, but swing, and their mean is given. Such swings need the model's uniform layer, and may not be real.", "rev-vdW-DF2": 598.0, "r²SCAN+rVV10": 648.0, "optB88-vdW": 598.0}, {"member": "Ir(111)", "note": "None up to 923 K in RPBE. With shared crowding, 848 K. The cycles already deposit from 673 K in r²SCAN+rVV10 (solid C) and 698 K in optB88-vdW (solid C), and only the favouring of that solid keeps this from counting. How much of it would form wasn't calculated. At 375 °C, in most or all of the last cycles, rev-vdW-DF2 favours solid C after Ir(MeCp)(cod), by 0.69 eV an atom. The model keeps such atoms on top, for another dose to remove, so a real film may be less pure, or that solid. The precursor's carbon has no sink in the model's main runs, so any that stays shuts the face, and limits the growth by assumption. A lack of deposition by the precursor alone, or a window's upper end, is therefore no sign that it's stable. In the other limit, if its carbon can also become graphite with no barrier, which may be too easy, the precursor alone first goes on depositing at 400 °C in rev-vdW-DF2. Only bare C atoms and chains become graphite, so any other fragments can jam the face, and delay that by over 100 K. At 375 to 400 °C in rev-vdW-DF2; 400 °C in r²SCAN+rVV10; 400 °C in optB88-vdW the cycles don't settle, but swing, and their mean is given. Such swings need the model's uniform layer, and may not be real. Near or below the simulated amounts of NH*, DFT's layers rebuild the face or react, so their saturation is unsure, and a real face may go on reacting.", "rev-vdW-DF2": 648.0, "r²SCAN+rVV10": 698.0, "optB88-vdW": 723.0}, {"member": "Ir(211)", "note": "With shared crowding, 748 K. The cycles already deposit from 598 K in rev-vdW-DF2 (solid C) and 623 K in optB88-vdW (solid C), and only the favouring of that solid keeps this from counting. How much of it would form wasn't calculated. At 400 °C rev-vdW-DF2 favours solid C after Ir(MeCp)(cod), by 1.09 eV an atom. The model keeps such atoms on top, for another dose to remove, so a real film may be less pure, or that solid. In the model all sites are alike, and each fragment and top has the best place that was found, so on this face every site can act as the step's edge, and the terraces have no paths of their own. As the precursor lands, a ligand already lets go of much of its hold on the metal, so its binding includes that, and its first barriers aren't those of the whole molecule. Whether a search finds such a form is partly chance, and can make similar precursors' binding differ by over 2 eV. The precursor's carbon has no sink in the model's main runs, so any that stays shuts the face, and limits the growth by assumption. A lack of deposition by the precursor alone, or a window's upper end, is therefore no sign that it's stable. In the other limit, if its carbon can also become graphite with no barrier, which may be too easy, the precursor alone first goes on depositing at 375 °C in rev-vdW-DF2. Only bare C atoms and chains become graphite, so any other fragments can jam the face, and delay that by over 100 K. At 350 °C in rev-vdW-DF2; 400 °C in r²SCAN+rVV10; 325 to 375 °C in optB88-vdW the cycles don't settle, but swing, and their mean is given. Such swings need the model's uniform layer, and may not be real.", "rev-vdW-DF2": 648.0, "r²SCAN+rVV10": 698.0, "optB88-vdW": 648.0, "RPBE": 523.0}], "agreement": {"margin": 25.0, "all methods but RPBE": {"on_each_member's_sign": {"agree": 3, "disagree": 0}, "on_each_pair's_order": {"agree": 2, "disagree": 0, "too_close_to_tell": 1}}, "all methods": {"on_each_member's_sign": {"agree": 3, "disagree": 0}, "on_each_pair's_order": {"agree": 2, "disagree": 0, "too_close_to_tell": 1}}, "r²SCAN+rVV10 against rev-vdW-DF2": {"on_each_member's_sign": {"agree": 3, "disagree": 0}, "on_each_pair's_order": {"agree": 2, "disagree": 0, "too_close_to_tell": 1}, "mean_difference": 50.0, "mean_absolute_difference_as_percent_of_the_mean_size": 7.9, "mean_absolute_difference_in_changes_between_members_as_percent_of_their_mean_size": 0.0}, "optB88-vdW against rev-vdW-DF2": {"on_each_member's_sign": {"agree": 3, "disagree": 0}, "on_each_pair's_order": {"agree": 2, "disagree": 0, "too_close_to_tell": 1}, "mean_difference": 25.0, "mean_absolute_difference_as_percent_of_the_mean_size": 4.0, "mean_absolute_difference_in_changes_between_members_as_percent_of_their_mean_size": 150.0}}}, {"quantity": "the lowest temperature at which one dose of the precursor by itself leaves a C atom a nm² in broken ligands, in K", "methods_and_checks": ["Our own mean-field simulations of thermal ALD on one face of the film, every 25 °C from 50 to 650 °C, with rate constants from plane-wave DFT: rev-vdW-DF2's structures and vibrations, and each functional's single points. Doses are 10 Pa of the precursor for 2 s and 100 Pa of each co-reactant for 10 s. optB88-vdW is close kin to rev-vdW-DF2, and RPBE has no dispersion, which can give a molecule a false barrier to landing. The model has only the film's own surface and buries free carbon only where a quantity says so, so it can miss the decomposition that ends a real window. It assumes that by-products never return, so that an uphill cycle can run, that a dose of Si or B limits itself, and that just one layer of a compound film can react in a cycle, and mixes freely. It also assumes that H and a co-reactant's own species don't crowd the precursor's, though in DFT's layers they do. Many windows rest on that, so a note gives rev-vdW-DF2's value with shared crowding where it differs. Each cycle has its own list of steps, whose choice can change a carbon-bearing precursor's growth hundreds of times, and decide whether there is any. A full layer can jam, since a step's products need their whole size in it, which can give a false lack of growth. Growth can be very sensitive to those sizes: making one residue 7% smaller cut one cycle's a hundredfold, and giving fragments that differ only in H their own sizes, in place of one, moved some onsets by over 200 K, in several functionals alike. Growth counts as the film's where it's near its composition, the precursor doesn't go on depositing with its residues, and no one foreign solid stays favoured, with over one atom a nm² of its foreign elements on the face, through all the doses (in unlimited growth, the precursor's) of the last cycle, or of most of the last ones where they swing. One usually is after some dose, so a real film may be impure. Growth doesn't count as self-limited where a longer dose of the precursor, or of a co-reactant with Al or Zn, was found to raise the deposit steeply, to several layers. All four functionals put every checked deposition from a halide, a carbonyl or RuO4 too far uphill, by about half of its enthalpy's mean size, so a lack of growth, or etching, may be false even where they agree. This model missed our pass mark against published processes (70% of each outcome right, and temperatures within 50 K, better than guessing their median and 75% in order). So did an earlier version, whose cases guided its changes. It ran at its own doses, on flat faces, and is fitted to no case, but wasn't built blind to any. Growth counted, self-limited or not, at any temperature that the paper tried, unless one foreign solid stayed favoured. The figures are rev-vdW-DF2's. Its new cases are too few for a pass. Of 6 processes that grew the metal, it grew it in 3, but all of those are just old cases with one more dose. In 6 that grew an oxide or a nitride, it grew no metal, but nothing else either. For 7 precursors, its temperatures of decomposition were a mean 219 K from the published ones (42% of the absolute temperature; +162 K with its sign), or 120 K (23%; +40 K) if their carbon can become graphite, against 85 K for guessing their median. Many of the published ones are only upper bounds, and one is disputed. On the old cases, which are no test of the changes, it grew the metal in 19 of the 24 that did (RPBE in 4, and rev-vdW-DF2 in 2 if every adsorbate crowds every other), and wrongly in 3 of the 11 that didn't. It was off by 78 K (16%; +58 K) in 18 lowest reported temperatures of growth, against 47 K for guessing, and by 267 K (50%; +255 K) in 8 of decomposition, or 126 K (24%; +37 K) with graphite, against 86 K. Temperatures outside 50 to 650 °C count as those ends, and without graphite 9 of the 15 precursors didn't decompose below 650 °C. Most of the processes that grew the metal burn the ligands of Ru, Rh or Ir, and none confirms the model's growth from a chloride, or of a silicide or an aluminide. The model also missed our pass mark on published processes for Co, Cu, Ni, Pt, W and four nitrides, with no silicide or aluminide among them. They were listed beforehand, but the model was then changed after runs on closely related cycles, and a few weren't calculated. In rev-vdW-DF2 it grew the metal in 13 of 15 that did (7 if every adsorbate crowds every other, and 4 in RPBE), though two of those were only a Cu precursor's own decomposition. The count stayed at 13 until more of nitrogen's steps were added, which made it 14, but that came after these results had been seen, so the gain is no test. It grew the metal in just 2 of 12 more that had been set aside as poorer tests. It grew a conducting nitride in 2 of 10 that did, and only from 450 °C. Of 28 that gave an oxide, another nitride or nothing, it wrongly grew the conductor in 11 (4 with that crowding), and nothing in 14. With O₂ or O₃ as the only co-reactant, all 12 processes of Co, Cu, Ni and W really gave oxides, but it gave the metal in 7. It was off by a mean 122 K (23% of the absolute temperature; +89 K with its sign) in 11 lowest reported temperatures of growth, most of all on the nitrides, against 79 K for guessing their median. In 11 temperatures of decomposition, many only bounds and none on Cu or Ni, it was off by 264 K (51%; +264 K), or 135 K (26%; +84 K) with graphite, against 66 K. Those figures count as 650 °C the 2 that didn't grow below that, and the 7 that didn't decompose (1 with graphite)."], "members": [{"member": "Ir(100)", "note": "None up to 923 K in RPBE. Perhaps lower in rev-vdW-DF2, r²SCAN+rVV10 and optB88-vdW. The precursor's carbon has no sink in the model's main runs, so any that stays shuts the face, and limits the growth by assumption. A lack of deposition by the precursor alone, or a window's upper end, is therefore no sign that it's stable. In the other limit, if its carbon can also become graphite with no barrier, which may be too easy, the precursor alone first goes on depositing at 325 °C in rev-vdW-DF2. Only bare C atoms and chains become graphite, so any other fragments can jam the face, and delay that by over 100 K.", "rev-vdW-DF2": 323.0, "r²SCAN+rVV10": 323.0, "optB88-vdW": 323.0}, {"member": "Ir(111)", "note": "None up to 923 K in RPBE. Perhaps lower in rev-vdW-DF2, r²SCAN+rVV10 and optB88-vdW. The precursor's carbon has no sink in the model's main runs, so any that stays shuts the face, and limits the growth by assumption. A lack of deposition by the precursor alone, or a window's upper end, is therefore no sign that it's stable. In the other limit, if its carbon can also become graphite with no barrier, which may be too easy, the precursor alone first goes on depositing at 400 °C in rev-vdW-DF2. Only bare C atoms and chains become graphite, so any other fragments can jam the face, and delay that by over 100 K.", "rev-vdW-DF2": 323.0, "r²SCAN+rVV10": 323.0, "optB88-vdW": 323.0}, {"member": "Ir(211)", "note": "Perhaps lower in rev-vdW-DF2, r²SCAN+rVV10, optB88-vdW and RPBE. In the model all sites are alike, and each fragment and top has the best place that was found, so on this face every site can act as the step's edge, and the terraces have no paths of their own. As the precursor lands, a ligand already lets go of much of its hold on the metal, so its binding includes that, and its first barriers aren't those of the whole molecule. Whether a search finds such a form is partly chance, and can make similar precursors' binding differ by over 2 eV. The precursor's carbon has no sink in the model's main runs, so any that stays shuts the face, and limits the growth by assumption. A lack of deposition by the precursor alone, or a window's upper end, is therefore no sign that it's stable. In the other limit, if its carbon can also become graphite with no barrier, which may be too easy, the precursor alone first goes on depositing at 375 °C in rev-vdW-DF2. Only bare C atoms and chains become graphite, so any other fragments can jam the face, and delay that by over 100 K.", "rev-vdW-DF2": 323.0, "r²SCAN+rVV10": 323.0, "optB88-vdW": 323.0, "RPBE": 323.0}], "agreement": {"margin": 25.0, "all methods but RPBE": {"on_each_member's_sign": {"agree": 3, "disagree": 0}, "on_each_pair's_order": {"agree": 0, "disagree": 0, "too_close_to_tell": 3}}, "all methods": {"on_each_member's_sign": {"agree": 3, "disagree": 0}, "on_each_pair's_order": {"agree": 0, "disagree": 0, "too_close_to_tell": 3}}, "r²SCAN+rVV10 against rev-vdW-DF2": {"on_each_member's_sign": {"agree": 3, "disagree": 0}, "on_each_pair's_order": {"agree": 0, "disagree": 0, "too_close_to_tell": 3}, "mean_difference": 0.0, "mean_absolute_difference_as_percent_of_the_mean_size": 0.0, "mean_absolute_difference_in_changes_between_members_as_percent_of_their_mean_size": null}, "optB88-vdW against rev-vdW-DF2": {"on_each_member's_sign": {"agree": 3, "disagree": 0}, "on_each_pair's_order": {"agree": 0, "disagree": 0, "too_close_to_tell": 3}, "mean_difference": 0.0, "mean_absolute_difference_as_percent_of_the_mean_size": 0.0, "mean_absolute_difference_in_changes_between_members_as_percent_of_their_mean_size": null}}}, {"quantity": "the lowest temperature at which the precursor by itself goes on depositing if its carbon can also become graphite with no barrier, in K", "methods_and_checks": ["Our own mean-field simulations of thermal ALD on one face of the film, every 25 °C from 50 to 650 °C, with rate constants from plane-wave DFT: rev-vdW-DF2's structures and vibrations, and each functional's single points. Doses are 10 Pa of the precursor for 2 s and 100 Pa of each co-reactant for 10 s. optB88-vdW is close kin to rev-vdW-DF2, and RPBE has no dispersion, which can give a molecule a false barrier to landing. The model has only the film's own surface and buries free carbon only where a quantity says so, so it can miss the decomposition that ends a real window. It assumes that by-products never return, so that an uphill cycle can run, that a dose of Si or B limits itself, and that just one layer of a compound film can react in a cycle, and mixes freely. It also assumes that H and a co-reactant's own species don't crowd the precursor's, though in DFT's layers they do. Many windows rest on that, so a note gives rev-vdW-DF2's value with shared crowding where it differs. Each cycle has its own list of steps, whose choice can change a carbon-bearing precursor's growth hundreds of times, and decide whether there is any. A full layer can jam, since a step's products need their whole size in it, which can give a false lack of growth. Growth can be very sensitive to those sizes: making one residue 7% smaller cut one cycle's a hundredfold, and giving fragments that differ only in H their own sizes, in place of one, moved some onsets by over 200 K, in several functionals alike. Growth counts as the film's where it's near its composition, the precursor doesn't go on depositing with its residues, and no one foreign solid stays favoured, with over one atom a nm² of its foreign elements on the face, through all the doses (in unlimited growth, the precursor's) of the last cycle, or of most of the last ones where they swing. One usually is after some dose, so a real film may be impure. Growth doesn't count as self-limited where a longer dose of the precursor, or of a co-reactant with Al or Zn, was found to raise the deposit steeply, to several layers. All four functionals put every checked deposition from a halide, a carbonyl or RuO4 too far uphill, by about half of its enthalpy's mean size, so a lack of growth, or etching, may be false even where they agree. This model missed our pass mark against published processes (70% of each outcome right, and temperatures within 50 K, better than guessing their median and 75% in order). So did an earlier version, whose cases guided its changes. It ran at its own doses, on flat faces, and is fitted to no case, but wasn't built blind to any. Growth counted, self-limited or not, at any temperature that the paper tried, unless one foreign solid stayed favoured. The figures are rev-vdW-DF2's. Its new cases are too few for a pass. Of 6 processes that grew the metal, it grew it in 3, but all of those are just old cases with one more dose. In 6 that grew an oxide or a nitride, it grew no metal, but nothing else either. For 7 precursors, its temperatures of decomposition were a mean 219 K from the published ones (42% of the absolute temperature; +162 K with its sign), or 120 K (23%; +40 K) if their carbon can become graphite, against 85 K for guessing their median. Many of the published ones are only upper bounds, and one is disputed. On the old cases, which are no test of the changes, it grew the metal in 19 of the 24 that did (RPBE in 4, and rev-vdW-DF2 in 2 if every adsorbate crowds every other), and wrongly in 3 of the 11 that didn't. It was off by 78 K (16%; +58 K) in 18 lowest reported temperatures of growth, against 47 K for guessing, and by 267 K (50%; +255 K) in 8 of decomposition, or 126 K (24%; +37 K) with graphite, against 86 K. Temperatures outside 50 to 650 °C count as those ends, and without graphite 9 of the 15 precursors didn't decompose below 650 °C. Most of the processes that grew the metal burn the ligands of Ru, Rh or Ir, and none confirms the model's growth from a chloride, or of a silicide or an aluminide. The model also missed our pass mark on published processes for Co, Cu, Ni, Pt, W and four nitrides, with no silicide or aluminide among them. They were listed beforehand, but the model was then changed after runs on closely related cycles, and a few weren't calculated. In rev-vdW-DF2 it grew the metal in 13 of 15 that did (7 if every adsorbate crowds every other, and 4 in RPBE), though two of those were only a Cu precursor's own decomposition. The count stayed at 13 until more of nitrogen's steps were added, which made it 14, but that came after these results had been seen, so the gain is no test. It grew the metal in just 2 of 12 more that had been set aside as poorer tests. It grew a conducting nitride in 2 of 10 that did, and only from 450 °C. Of 28 that gave an oxide, another nitride or nothing, it wrongly grew the conductor in 11 (4 with that crowding), and nothing in 14. With O₂ or O₃ as the only co-reactant, all 12 processes of Co, Cu, Ni and W really gave oxides, but it gave the metal in 7. It was off by a mean 122 K (23% of the absolute temperature; +89 K with its sign) in 11 lowest reported temperatures of growth, most of all on the nitrides, against 79 K for guessing their median. In 11 temperatures of decomposition, many only bounds and none on Cu or Ni, it was off by 264 K (51%; +264 K), or 135 K (26%; +84 K) with graphite, against 66 K. Those figures count as 650 °C the 2 that didn't grow below that, and the 7 that didn't decompose (1 with graphite)."], "members": [{"member": "Ir(100)", "note": "No temperature can be given in RPBE. The precursor's carbon has no sink in the model's main runs, so any that stays shuts the face, and limits the growth by assumption. A lack of deposition by the precursor alone, or a window's upper end, is therefore no sign that it's stable. In the other limit, if its carbon can also become graphite with no barrier, which may be too easy, the precursor alone first goes on depositing at 325 °C in rev-vdW-DF2. Only bare C atoms and chains become graphite, so any other fragments can jam the face, and delay that by over 100 K.", "rev-vdW-DF2": 598.0, "r²SCAN+rVV10": 623.0, "optB88-vdW": 598.0}, {"member": "Ir(111)", "note": "No temperature can be given in RPBE. With shared crowding, 648 K. The precursor's carbon has no sink in the model's main runs, so any that stays shuts the face, and limits the growth by assumption. A lack of deposition by the precursor alone, or a window's upper end, is therefore no sign that it's stable. In the other limit, if its carbon can also become graphite with no barrier, which may be too easy, the precursor alone first goes on depositing at 400 °C in rev-vdW-DF2. Only bare C atoms and chains become graphite, so any other fragments can jam the face, and delay that by over 100 K.", "rev-vdW-DF2": 673.0, "r²SCAN+rVV10": 673.0, "optB88-vdW": 773.0}, {"member": "Ir(211)", "note": "In the model all sites are alike, and each fragment and top has the best place that was found, so on this face every site can act as the step's edge, and the terraces have no paths of their own. As the precursor lands, a ligand already lets go of much of its hold on the metal, so its binding includes that, and its first barriers aren't those of the whole molecule. Whether a search finds such a form is partly chance, and can make similar precursors' binding differ by over 2 eV. The precursor's carbon has no sink in the model's main runs, so any that stays shuts the face, and limits the growth by assumption. A lack of deposition by the precursor alone, or a window's upper end, is therefore no sign that it's stable. In the other limit, if its carbon can also become graphite with no barrier, which may be too easy, the precursor alone first goes on depositing at 375 °C in rev-vdW-DF2. Only bare C atoms and chains become graphite, so any other fragments can jam the face, and delay that by over 100 K.", "rev-vdW-DF2": 648.0, "r²SCAN+rVV10": 673.0, "optB88-vdW": 648.0, "RPBE": 548.0}], "agreement": {"margin": 25.0, "all methods but RPBE": {"on_each_member's_sign": {"agree": 3, "disagree": 0}, "on_each_pair's_order": {"agree": 2, "disagree": 0, "too_close_to_tell": 1}}, "all methods": {"on_each_member's_sign": {"agree": 3, "disagree": 0}, "on_each_pair's_order": {"agree": 2, "disagree": 0, "too_close_to_tell": 1}}, "r²SCAN+rVV10 against rev-vdW-DF2": {"on_each_member's_sign": {"agree": 3, "disagree": 0}, "on_each_pair's_order": {"agree": 2, "disagree": 0, "too_close_to_tell": 1}, "mean_difference": 16.7, "mean_absolute_difference_as_percent_of_the_mean_size": 2.6, "mean_absolute_difference_in_changes_between_members_as_percent_of_their_mean_size": 33.3}, "optB88-vdW against rev-vdW-DF2": {"on_each_member's_sign": {"agree": 3, "disagree": 0}, "on_each_pair's_order": {"agree": 2, "disagree": 0, "too_close_to_tell": 1}, "mean_difference": 33.3, "mean_absolute_difference_as_percent_of_the_mean_size": 5.2, "mean_absolute_difference_in_changes_between_members_as_percent_of_their_mean_size": 133.3}}}, {"quantity": "the width of the film's window of self-limited growth up to 400 °C, in K (25 for each temperature in it)", "methods_and_checks": ["Our own mean-field simulations of thermal ALD on one face of the film, every 25 °C from 50 to 650 °C, with rate constants from plane-wave DFT: rev-vdW-DF2's structures and vibrations, and each functional's single points. Doses are 10 Pa of the precursor for 2 s and 100 Pa of each co-reactant for 10 s. optB88-vdW is close kin to rev-vdW-DF2, and RPBE has no dispersion, which can give a molecule a false barrier to landing. The model has only the film's own surface and buries free carbon only where a quantity says so, so it can miss the decomposition that ends a real window. It assumes that by-products never return, so that an uphill cycle can run, that a dose of Si or B limits itself, and that just one layer of a compound film can react in a cycle, and mixes freely. It also assumes that H and a co-reactant's own species don't crowd the precursor's, though in DFT's layers they do. Many windows rest on that, so a note gives rev-vdW-DF2's value with shared crowding where it differs. Each cycle has its own list of steps, whose choice can change a carbon-bearing precursor's growth hundreds of times, and decide whether there is any. A full layer can jam, since a step's products need their whole size in it, which can give a false lack of growth. Growth can be very sensitive to those sizes: making one residue 7% smaller cut one cycle's a hundredfold, and giving fragments that differ only in H their own sizes, in place of one, moved some onsets by over 200 K, in several functionals alike. Growth counts as the film's where it's near its composition, the precursor doesn't go on depositing with its residues, and no one foreign solid stays favoured, with over one atom a nm² of its foreign elements on the face, through all the doses (in unlimited growth, the precursor's) of the last cycle, or of most of the last ones where they swing. One usually is after some dose, so a real film may be impure. Growth doesn't count as self-limited where a longer dose of the precursor, or of a co-reactant with Al or Zn, was found to raise the deposit steeply, to several layers. All four functionals put every checked deposition from a halide, a carbonyl or RuO4 too far uphill, by about half of its enthalpy's mean size, so a lack of growth, or etching, may be false even where they agree. This model missed our pass mark against published processes (70% of each outcome right, and temperatures within 50 K, better than guessing their median and 75% in order). So did an earlier version, whose cases guided its changes. It ran at its own doses, on flat faces, and is fitted to no case, but wasn't built blind to any. Growth counted, self-limited or not, at any temperature that the paper tried, unless one foreign solid stayed favoured. The figures are rev-vdW-DF2's. Its new cases are too few for a pass. Of 6 processes that grew the metal, it grew it in 3, but all of those are just old cases with one more dose. In 6 that grew an oxide or a nitride, it grew no metal, but nothing else either. For 7 precursors, its temperatures of decomposition were a mean 219 K from the published ones (42% of the absolute temperature; +162 K with its sign), or 120 K (23%; +40 K) if their carbon can become graphite, against 85 K for guessing their median. Many of the published ones are only upper bounds, and one is disputed. On the old cases, which are no test of the changes, it grew the metal in 19 of the 24 that did (RPBE in 4, and rev-vdW-DF2 in 2 if every adsorbate crowds every other), and wrongly in 3 of the 11 that didn't. It was off by 78 K (16%; +58 K) in 18 lowest reported temperatures of growth, against 47 K for guessing, and by 267 K (50%; +255 K) in 8 of decomposition, or 126 K (24%; +37 K) with graphite, against 86 K. Temperatures outside 50 to 650 °C count as those ends, and without graphite 9 of the 15 precursors didn't decompose below 650 °C. Most of the processes that grew the metal burn the ligands of Ru, Rh or Ir, and none confirms the model's growth from a chloride, or of a silicide or an aluminide. The model also missed our pass mark on published processes for Co, Cu, Ni, Pt, W and four nitrides, with no silicide or aluminide among them. They were listed beforehand, but the model was then changed after runs on closely related cycles, and a few weren't calculated. In rev-vdW-DF2 it grew the metal in 13 of 15 that did (7 if every adsorbate crowds every other, and 4 in RPBE), though two of those were only a Cu precursor's own decomposition. The count stayed at 13 until more of nitrogen's steps were added, which made it 14, but that came after these results had been seen, so the gain is no test. It grew the metal in just 2 of 12 more that had been set aside as poorer tests. It grew a conducting nitride in 2 of 10 that did, and only from 450 °C. Of 28 that gave an oxide, another nitride or nothing, it wrongly grew the conductor in 11 (4 with that crowding), and nothing in 14. With O₂ or O₃ as the only co-reactant, all 12 processes of Co, Cu, Ni and W really gave oxides, but it gave the metal in 7. It was off by a mean 122 K (23% of the absolute temperature; +89 K with its sign) in 11 lowest reported temperatures of growth, most of all on the nitrides, against 79 K for guessing their median. In 11 temperatures of decomposition, many only bounds and none on Cu or Ni, it was off by 264 K (51%; +264 K), or 135 K (26%; +84 K) with graphite, against 66 K. Those figures count as 650 °C the 2 that didn't grow below that, and the 7 that didn't decompose (1 with graphite)."], "members": [{"member": "Ir(100)", "note": "With shared crowding, 0 K. The precursor's own deposition leaves 0 K of rev-vdW-DF2's window if its carbon can also become graphite with no barrier. At 375 °C rev-vdW-DF2 favours solid C after Ir(MeCp)(cod), by 0.94 eV an atom. The model keeps such atoms on top, for another dose to remove, so a real film may be less pure, or that solid. The precursor's carbon has no sink in the model's main runs, so any that stays shuts the face, and limits the growth by assumption. A lack of deposition by the precursor alone, or a window's upper end, is therefore no sign that it's stable. In the other limit, if its carbon can also become graphite with no barrier, which may be too easy, the precursor alone first goes on depositing at 325 °C in rev-vdW-DF2. Only bare C atoms and chains become graphite, so any other fragments can jam the face, and delay that by over 100 K. At 325 °C in optB88-vdW the cycles don't settle, but swing, and their mean is given. Such swings need the model's uniform layer, and may not be real.", "rev-vdW-DF2": 100.0, "r²SCAN+rVV10": 50.0, "optB88-vdW": 100.0, "RPBE": 0.0}, {"member": "Ir(111)", "note": "With shared crowding, 0 K. At 375 °C, in most or all of the last cycles, rev-vdW-DF2 favours solid C after Ir(MeCp)(cod), by 0.69 eV an atom. The model keeps such atoms on top, for another dose to remove, so a real film may be less pure, or that solid. The precursor's carbon has no sink in the model's main runs, so any that stays shuts the face, and limits the growth by assumption. A lack of deposition by the precursor alone, or a window's upper end, is therefore no sign that it's stable. In the other limit, if its carbon can also become graphite with no barrier, which may be too easy, the precursor alone first goes on depositing at 400 °C in rev-vdW-DF2. Only bare C atoms and chains become graphite, so any other fragments can jam the face, and delay that by over 100 K. At 375 to 400 °C in rev-vdW-DF2; 400 °C in r²SCAN+rVV10; 400 °C in optB88-vdW the cycles don't settle, but swing, and their mean is given. Such swings need the model's uniform layer, and may not be real. Near or below the simulated amounts of NH*, DFT's layers rebuild the face or react, so their saturation is unsure, and a real face may go on reacting.", "rev-vdW-DF2": 25.0, "r²SCAN+rVV10": 0.0, "optB88-vdW": 0.0, "RPBE": 0.0}, {"member": "Ir(211)", "note": "With shared crowding, 0 K. The precursor's own deposition leaves 0 K of rev-vdW-DF2's window if its carbon can also become graphite with no barrier. At 400 °C rev-vdW-DF2 favours solid C after Ir(MeCp)(cod), by 1.09 eV an atom. The model keeps such atoms on top, for another dose to remove, so a real film may be less pure, or that solid. In the model all sites are alike, and each fragment and top has the best place that was found, so on this face every site can act as the step's edge, and the terraces have no paths of their own. As the precursor lands, a ligand already lets go of much of its hold on the metal, so its binding includes that, and its first barriers aren't those of the whole molecule. Whether a search finds such a form is partly chance, and can make similar precursors' binding differ by over 2 eV. The precursor's carbon has no sink in the model's main runs, so any that stays shuts the face, and limits the growth by assumption. A lack of deposition by the precursor alone, or a window's upper end, is therefore no sign that it's stable. In the other limit, if its carbon can also become graphite with no barrier, which may be too easy, the precursor alone first goes on depositing at 375 °C in rev-vdW-DF2. Only bare C atoms and chains become graphite, so any other fragments can jam the face, and delay that by over 100 K. At 350 °C in rev-vdW-DF2; 400 °C in r²SCAN+rVV10; 325 to 375 °C in optB88-vdW the cycles don't settle, but swing, and their mean is given. Such swings need the model's uniform layer, and may not be real.", "rev-vdW-DF2": 50.0, "r²SCAN+rVV10": 0.0, "optB88-vdW": 50.0, "RPBE": 175.0}], "agreement": {"margin": 25.0, "all methods but RPBE": {"on_each_member's_sign": {"agree": 1, "disagree": 0, "too_close_to_tell": 2}, "on_each_pair's_order": {"agree": 2, "disagree": 0, "too_close_to_tell": 1}}, "all methods": {"on_each_member's_sign": {"agree": 0, "disagree": 0, "too_close_to_tell": 3}, "on_each_pair's_order": {"agree": 0, "disagree": 1, "too_close_to_tell": 2}}, "r²SCAN+rVV10 against rev-vdW-DF2": {"on_each_member's_sign": {"agree": 1, "disagree": 0, "too_close_to_tell": 2}, "on_each_pair's_order": {"agree": 2, "disagree": 0, "too_close_to_tell": 1}, "mean_difference": -41.7, "mean_absolute_difference_as_percent_of_the_mean_size": 71.4, "mean_absolute_difference_in_changes_between_members_as_percent_of_their_mean_size": 33.3}, "optB88-vdW against rev-vdW-DF2": {"on_each_member's_sign": {"agree": 2, "disagree": 0, "too_close_to_tell": 1}, "on_each_pair's_order": {"agree": 2, "disagree": 0, "too_close_to_tell": 1}, "mean_difference": -8.33, "mean_absolute_difference_as_percent_of_the_mean_size": 14.3, "mean_absolute_difference_in_changes_between_members_as_percent_of_their_mean_size": 33.3}, "RPBE against rev-vdW-DF2": {"on_each_member's_sign": {"agree": 1, "disagree": 0, "too_close_to_tell": 2}, "on_each_pair's_order": {"agree": 0, "disagree": 1, "too_close_to_tell": 2}, "mean_difference": 0.0, "mean_absolute_difference_as_percent_of_the_mean_size": 142.9, "mean_absolute_difference_in_changes_between_members_as_percent_of_their_mean_size": 300.0}}}]}